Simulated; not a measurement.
{"formula": "Gd6SeO12", "space_group": "R-3", "property": "refractive index and optical absorption", "method": {"name": "r²SCAN by independent particles, moved to HSE06's gap, without excitons, local fields, phonons or spin–orbit coupling", "program": "dft", "known_error": "We have no test on magnets, and in our tests on 54 other crystals with direct gaps over 1.2 eV, it missed the refractive index measured below the gap by 3% on average."}, "notes": ["In a magnet one shift for all transitions is crude, and those within an ion's own shell, which colour many such crystals, are missing. r²SCAN misplaces the f levels of Gd, so the transitions from or to them are unreliable.", "The onsets share the error of HSE06's gap. In our tests on 150 semiconductors to which it gave 1 to 4 eV, HSE06 missed the measured gap by 0.3 eV on average, and was up to about 1 eV too narrow in ionic ones.", "Coordinates of k are in the reciprocal axes of the conventional cell.", "The remaining notes are on the crystal's structure and ground state.", "The gap in r²SCAN is typically 20 to 30% too narrow, by our tests.", "r²SCAN can choose the wrong magnetic order, or give one to a crystal that really has none."], "structure": {"cell": {"a": 9.813, "c": 9.425}, "sites": [["Gd", "18f", 0.0467, 0.2562, 0.6465], ["Se", "3a", 0, 0, 0], ["O", "18f", 0.0356, 0.2272, 0.4042], ["O", "18f", 0.0429, 0.1747, 0.8934]], "relaxed_in": "r²SCAN", "starting_structure": "a guess, made by putting other elements into another crystal's structure, and relaxing or resizing it with learned potentials"}, "values": {"refractive_index_at_long_wavelengths": 2.0, "electronic_permittivity": 4.0, "refractive_index_at_589_nm": 2.04, "birefringence_at_long_wavelengths": 0.004, "birefringence_at_589_nm": 0.0, "abbe_number": 38, "onset_of_direct_absorption_at_1_per_μm_eV": 3.98, "onset_above_band_gap_eV": 0.3, "onset_of_direct_absorption_at_10_per_μm_eV": 5.73, "direct_absorption_at_589_nm_per_μm": 0, "efficiency_of_an_ideal_solar_cell_0.5_μm_thick_by_direct_absorption_percent": 0.1}, "ground_state": {"method": "r²SCAN", "program": "dft", "energy_above_hull_meV_per_atom": 21, "magnetic_order": "antiferromagnetic"}, "notes_on_the_results": {"notes": ["Every transition is moved up by 1.27 eV, which makes the least direct gap 3.82 eV, as in HSE06. The band gap in HSE06 is 3.69 eV, and without phonons nothing is absorbed between the two.", "The transition across r²SCAN's least direct gap, at a point near k = (0, 0, 0.1), is weak: its Kane energy 2|p|²/m is 0.04 eV, as a mean over polarisations (0.07 across c and 0.00 along c). No transition at that point up to 3.0 eV higher has a mean Kane energy of 1 eV.", "Some polarisation reaches 1 per μm at 3.93 eV, and at 4.34 eV all of them do, a spread of 0.42 eV. By axis, it is first reached at 4.34 eV across c and 3.93 eV along c.", "Up to 11 eV, the mean ε₂, smoothed by 0.1 eV, has a peak of 6.8 at 10.3 eV."]}, "run_times": {"this_property": ["HSE06 single point with band energies (19 atoms, 54 k-points, bands at 4 k-points, spin-polarised): 2.9 min on 16 vCPUs (Intel Xeon).", "r²SCAN single point with independent-particle optics (19 atoms, 160 k-points, 227 bands, k·p interpolation between the k-points, spin-polarised): 2.0 min on 16 vCPUs (Intel Xeon).", "r²SCAN single point with independent-particle optics (19 atoms, 160 k-points, 1 k-point for the optics, 102 empty bands, spin-polarised): 2.5 min on 16 vCPUs (Intel Xeon).", "Together these used 2.0 vCPU-hours."]}}